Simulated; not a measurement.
{"formula": "Ra2Au", "space_group": "Pnnm", "property": "orbital make-up of the electronic states", "method": {"name": "r²SCAN, with Löwdin's projections of the states", "program": "our DFT code", "known_error": "In our tests on 61 crystals, our DFT code and VASP agreed within 0.05 eV on a centre and 1 point on a share nine times in ten, but another choice of orbitals often changes a share by 10 to 60% of itself, and typically moves a centre by 0.1 eV, or by 0.3 for an early metal's d and 0.7 for a metal's p."}, "notes": ["Our DFT code projects the states on free atoms' orbitals, made orthogonal by Löwdin's method, and our own script averages over energy, so counts and shares are approximate.", "A shell's centre is the mean energy of the middle 80% of its filled states, over all its element's atoms, and its marks are the means around their 10% and 90% points. Its count includes its share of the bonds, so a formally empty shell has one too.", "Energies are from the Fermi level, and states are counted down to −12 eV. A shell may have gaps between its marks, so its centre is a mean and needn't be a level. Weight in a distant band can pull a mark far out, and the centre too.", "Densities of states are of both spins, and are converged to about 5%, except beside narrow peaks and in dips. Those at the Fermi level are averaged over about 0.1 eV, so beside a steep edge they take in its tail.", "The rest of the states lies in shells that aren't named, such as most elements' outer s, or in no orbital, as between the atoms. Most metals' empty p shells aren't projected on, so their neighbours' counts and shares take in part of that weight.", "The empty d shell of Ra is projected on for the shares, and not for the counts.", "The d shell of Ra is wide enough to take in part of the neighbours' states, so its weight at the Fermi level can be too high.", "These states are calculated without spin–orbit coupling, which would split Au 5d.", "The remaining notes are on the crystal's structure and ground state.", "Nearly all the compounds of Ra from which the hull is built are copies of like elements' compounds, so a missing competing phase is likelier than usual."], "structure": {"cell": {"a": 7.928, "b": 8.135, "c": 4.968}, "sites": [["Ra", "4g", 0.2808, 0.315, 0], ["Au", "2a", 0, 0, 0]], "relaxed_in": "r²SCAN", "starting_structure": "a guess, made by putting other elements into another crystal's structure, with its cell estimated from like compounds, by learned potentials and a fit to DFT's volumes"}, "values": {"filled_shells": {"Au 5d": {"electrons_per_atom": 9.8, "centre_eV": -4.8, "lower_mark_eV": -4.9, "upper_mark_eV": -4.7}}, "states_at_the_fermi_level_per_eV_per_atom": 0.77, "mean_states_per_eV_per_atom_in_ranges_from_the_fermi_level": {"−1.5 to 0 eV": 0.66, "−0.3 to 0 eV": 0.66, "0 to 0.3 eV": 0.75, "0 to 1.5 eV": 1.44}, "shares_at_the_fermi_level_percent": {"Ra 6d": 67, "Au 5d": 1, "the rest": 32}, "states_at_the_fermi_level_per_eV_per_atom_of_its_element": {"Ra 6d": 0.78, "Au 5d": 0.023}}, "ground_state": {"method": "r²SCAN", "program": "our DFT code", "energy_above_hull_meV_per_atom": 0, "magnetic_order": "none"}, "notes_on_the_results": {"notes": ["Within 1.5 eV of the Fermi level the density of states, per eV and atom and averaged over about 0.1 eV, is highest (2.70) at +0.65 eV. It stays above half of that from +0.53 to +1.23 eV. Within 1.5 eV of the Fermi level it is lowest (0.27) at the lower end of that range."]}, "run_times": {"this_property": ["Our DFT code, r²SCAN single point with density of states, 2 runs (6 atoms, 175 k-points, 936-point k-mesh for the density of states): 33 to 48 s each on 16 vCPUs (Intel Xeon).", "Of these, the runs added for the analysis of the shells (methods run: r²SCAN) used 13 vCPU-minutes.", "Of these, the runs added for the analysis of the Fermi level (methods run: r²SCAN) used 8.8 vCPU-minutes.", "A calculation may also rest on runs that weren't added for it."]}}